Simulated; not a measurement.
{"property": "nucleation of a metal on a surface: a small cluster, flat against heaped", "metal": "W", "atoms": 2, "substrate": "bare monoclinic ZrO₂(-111)", "series": ["W clusters on bare monoclinic ZrO₂(-111), by the number of atoms", "Clusters of 2 atoms on bare monoclinic ZrO₂(-111), by the metal", "Clusters of 2 W atoms, by the substrate"], "slab": "The slab was cut from the bulk crystal, with 3 trilayers, of which the lowest is held. Its back is bare and relaxed. Its cell has 108 atoms.", "method": "Plane-wave PAW DFT, with a dipole correction, a 2×2 k-mesh and 0.03 eV of Gaussian smearing, from which the energies are extrapolated to none. r²SCAN+rVV10 (cutoff 570 eV) chose the structures. PBEsol (510 eV) and rev-vdW-DF2 (510 eV) relaxed those again wherever they give a value, with no wider search. All are on r²SCAN+rVV10's lattice. HSE06+D3(BJ) (510 eV) gives single points on r²SCAN+rVV10's structures. In the DFT code each final energy had a search for lower electronic states with collinear spins, which doesn't try every magnetic order. There is no spin–orbit, zero-point or thermal term, and no vibrations were calculated. The free atom is in each method's lowest state, which needn't be the real atom's.", "search": "The learned potentials PET-MAD-S v1.6.0 and PET-OMat-S v1.0.0 (with D3) and a third one relaxed 350 random, grown and altered starts, and any that split or came within 4.3 Å of its periodic image was dropped. r²SCAN+rVV10 at 450 eV on a 1×1 k-mesh shifted off Γ began to relax 17 of their low structures, and went on with 7, of which 2 had the full settings. A potential also chose some of the relaxations' steps, but every structure here ends on DFT's own forces (at most 0.06 eV/Å, or 0.08 in the other relaxed methods).", "definitions": "A cluster is heaped if an atom sits on top of others, or stands over 1.2 Å above one and clearly further from the slab, so an upright one counts. Any other is called flat, and can be tilted, puckered or even three-dimensional. Either may be a saddle. One under which a bond of the slab has parted counts apart, as reacted. Reactions, alloying and defects weren't searched for. But for their difference, the energies are of the lower of flat and heaped, and a positive binding is a gain.", "known_errors": "This method missed our own marks against measurements. In r²SCAN+rVV10, dimers' binding on metals had a median error of 47% (0.09 eV; always guessing the measured median gives 34%), too strong in 6 of 14, with the right sign in 10 of 11 changes over 0.1 eV. Lone atoms' binding, nearly all on metals, had a median error of 26% (0.53 eV; always guessing the measured median gives 15%), too strong in 21 of 26, with the right sign in 48 of 62 changes over 0.1 eV. Whether the flat cluster of six is the lower gave the observed wetting in 50 of 59 pairs, and wrongly said 'wets' in 9 and 'does not wet' in 0, while guessing that metals alone are wetted gets 50. No nitride, silica or passivated face was among these. A search of twice the effort from another seed, on 25 random pairs of this sort, ended over 0.1 eV lower for 8 of 129 structures and as much higher for 1 (by at most 1.2 eV, or 11% of that one's binding against free atoms). It found 6 forms that the first hadn't, and missed 3. With a denser mesh (and a metal one layer thicker) or a wider sheet, the binding per atom of 12 clusters of four against free atoms moved by at most 0.09 eV (2%). Heaped less flat moved by at most 0.11 eV (10% of its mean size), but for one case whose new search missed the lowest heap, by 2.0 eV.", "doubts": ["Some of these results are doubtful; see the notes after them."], "energies_eV": {"binding per atom, against lone adatoms": {"r²SCAN+rVV10": 1.48, "PBEsol": 1.46, "rev-vdW-DF2": 1.55, "HSE06+D3(BJ)": 1.41}, "binding of the last atom, against a lone adatom": {"r²SCAN+rVV10": 2.97, "PBEsol": 2.93, "rev-vdW-DF2": 3.1, "HSE06+D3(BJ)": 2.83}, "energy per atom over the bulk metal": {"r²SCAN+rVV10": 4.42, "PBEsol": 4.29, "rev-vdW-DF2": 4.09}, "binding per atom, against free atoms": {"r²SCAN+rVV10": 3.93, "PBEsol": 4.86, "rev-vdW-DF2": 4.64, "HSE06+D3(BJ)": 3.85}}, "agreement_on_the_sign": {"binding per atom, against lone adatoms": "all 4 methods agree"}, "forms_not_found": {"heaped": "Of the heaped structures that r²SCAN+rVV10 followed, 4 became flat and 1 reacted with the surface."}, "reacted_over_the_lowest_intact_in_r²SCAN+rVV10_eV": -0.59, "structures_in_r²SCAN+rVV10": {"surface_cell_ang": [[11.97, 0.0], [-4.98, 11.11]], "flat": {"shape": "a line", "raised_atoms": 0, "distances_between_neighbours_ang": [2.19], "each_atom's_nearest_in_the_slab_ang": ["O 2.06", "O 2.01, O 2.03"], "heights_over_the_clean_slab's_highest_atom_but_H_ang": [1.24, 0.9], "largest_move_of_a_slab_atom_but_H_ang": 0.34, "bader_charge_e": 0.61, "atoms'_Hirshfeld_moments_muB": [0.0, 0.0], "moment_of_the_cell_muB": 0.0, "highest_filled_and_lowest_empty_level_on_the_mesh_from_the_vacuum_eV": [-3.96, -2.86], "binding_within_the_cluster_lifted_off_and_frozen_eV": 3.72, "binding_of_that_frozen_cluster_to_the_slab_eV": 4.14, "distance_to_its_periodic_image_ang": 10.9, "atoms_from_its_middle_ang": ["W 0.61 0.89 0.17", "W -0.61 -0.89 -0.17"], "nearest_slab_atoms_ang": ["O -2.50 -0.86 -0.86", "O 0.50 -2.17 -1.29", "O 1.15 1.82 -1.59", "Zr -1.36 -1.87 -2.64", "Zr 1.75 -0.47 -2.04", "O -0.27 0.05 -3.06", "Zr -0.78 2.05 -2.43"]}, "reacted": {"shape": "a line", "distances_between_neighbours_ang": [2.38], "each_atom's_nearest_in_the_slab_ang": ["O 1.84, O 1.92", "O 2.16"], "heights_over_the_clean_slab's_highest_atom_but_H_ang": [0.79, 0.92], "slab_bonds_parted": {"O–Zr": 2}, "largest_move_of_a_slab_atom_but_H_ang": 1.95, "bader_charge_e": 0.7, "atoms'_Hirshfeld_moments_muB": [0.0, 1.6], "moment_of_the_cell_muB": 2.0, "highest_filled_and_lowest_empty_level_on_the_mesh_from_the_vacuum_eV": [-4.28, -3.32], "distance_to_its_periodic_image_ang": 9.9, "atoms_from_its_middle_ang": ["W 0.74 -0.93 -0.07", "W -0.74 0.93 0.07"], "nearest_slab_atoms_ang": ["O 0.05 -2.64 -0.03", "O 2.37 -0.28 -0.84", "O -0.15 2.62 -1.15", "Zr 1.10 0.96 -2.06", "Zr -2.04 -0.65 -2.02", "Zr 0.46 -3.49 -1.84", "O -0.73 0.74 -3.08", "O 2.52 -2.78 -1.93", "Zr -2.01 2.62 -2.33"]}}, "states_in_HSE06+D3(BJ)": {"flat": {"moment_of_the_cell_muB": 0.0, "highest_filled_and_lowest_empty_level_on_the_mesh_from_the_vacuum_eV": [-4.18, -2.51]}, "clean slab": {"band_edges_from_the_vacuum_on_a_2x2_mesh_through_Gamma_eV": [-7.54, -2.34]}}, "lone_adatom": {"binding_against_the_free_atom_eV": {"r²SCAN+rVV10": 2.45, "PBEsol": 3.39, "rev-vdW-DF2": 3.09, "HSE06+D3(BJ)": 2.44}, "in_r²SCAN+rVV10": {"each_atom's_nearest_in_the_slab_ang": ["O 1.97, O 2.06"], "heights_over_the_clean_slab's_highest_atom_but_H_ang": [0.33], "largest_move_of_a_slab_atom_but_H_ang": 0.71, "bader_charge_e": 0.61, "atoms'_Hirshfeld_moments_muB": [0.0], "moment_of_the_cell_muB": 0.0, "highest_filled_and_lowest_empty_level_on_the_mesh_from_the_vacuum_eV": [-4.03, -2.85]}}, "free_atom's_unpaired_electrons": {"r²SCAN+rVV10": 6.0, "PBEsol": 6.0, "rev-vdW-DF2": 6.0, "HSE06+D3(BJ)": 6.0}, "bulk_metal_cohesive_energy_eV": {"r²SCAN+rVV10": 8.35, "PBEsol": 9.14, "rev-vdW-DF2": 8.73}, "clean_slab_in_r²SCAN+rVV10": {"band_edges_from_the_vacuum_on_a_2x2_mesh_through_Gamma_eV": [-6.85, -2.73]}, "notes_on_the_results": {"doubts": ["With 1 and 2 W a reacted structure lies lower in r²SCAN+rVV10, so the intact ones that the energies use are only metastable.", "The program questioned the state or energy of the flat cluster in HSE06+D3(BJ) (unconfirmed_nonmagnetic_state)."]}, "run_times": ["relaxations with a learned potential, and not DFT, 5 runs (109 to 110 atoms): 1 to 13 s each on one shared H100.", "search for a cluster's structures on the learned potential PET-MAD-S v1.6.0, 2 runs (109 to 110 atoms): 350 to 649 s each on 8 vCPUs (AMD EPYC, Intel Xeon).", "search for a cluster's structures on the learned potential PET-OMat-S v1.0.0, 2 runs (109 to 110 atoms): 239 to 830 s each on 8 vCPUs (AMD EPYC).", "r²SCAN+rVV10 points of a first look at a cluster, in the DFT code, 15 runs (109 to 110 atoms): 15 to 32 s each on one H100.", "r²SCAN+rVV10 points of a first look at a cluster (first steps chosen on PET-MAD-S v1.6.0, corrected to them), in the DFT code, 4 runs (109 to 110 atoms): 25 to 41 s each on one H100.", "r²SCAN+rVV10 points of a first look at a cluster (first steps chosen on PET-OMat-S v1.0.0, corrected to them), in the DFT code, 9 runs (109 to 110 atoms): 26 to 36 s each on one H100.", "r²SCAN+rVV10 points that relax a cluster (first steps chosen on PET-MAD-S v1.6.0, corrected to them), in the DFT code, 3 runs (109 to 110 atoms): 16 to 73 s each on one H100.", "r²SCAN+rVV10 points that relax a cluster, in the DFT code, 6 runs (109 to 110 atoms): 11 to 33 s each on one H100.", "r²SCAN+rVV10 points that relax a cluster (first steps chosen on PET-OMat-S v1.0.0, corrected to them), in the DFT code, 3 runs (109 to 110 atoms): 54 to 66 s each on one H100.", "r²SCAN+rVV10 points that relax a cluster, with the search for lower states (first steps chosen on PET-MAD-S v1.6.0, corrected to them), in the DFT code, 2 runs (109 to 110 atoms): 42 to 83 s each on one H100.", "r²SCAN+rVV10 points that relax a cluster, with the search for lower states, in the DFT code, 2 runs (109 to 110 atoms): 41 to 132 s each on one H100.", "PBEsol points that relax a cluster, with the search for lower states (first steps chosen on PET-MAD-S v1.6.0, corrected to them), in the DFT code (110 atoms): 53 s on one H100.", "rev-vdW-DF2 points that relax a cluster, with the search for lower states (first steps chosen on PET-MAD-S v1.6.0, corrected to them), in the DFT code (110 atoms): 46 s on one H100.", "HSE06+D3(BJ) single point of a cluster on its slab, with the search for lower states, in the DFT code, 2 runs (109 to 110 atoms): 224 to 229 s each on one H100.", "r²SCAN+rVV10 single points of a cluster lifted off its slab, with the search for lower states, in the DFT code (2 atoms): 13 s on one H100.", "r²SCAN+rVV10 relaxation of a clean slab (108 atoms): 645 s on 16 vCPUs (Intel Xeon).", "test of whether clusters break a slab's bonds, on the learned potential PET-MAD-S v1.6.0 (112 atoms): 234 s on 4 vCPUs (Intel Xeon).", "test of whether clusters break a slab's bonds, on the learned potential PET-OMat-S v1.0.0 (112 atoms): 201 s on 4 vCPUs (Intel Xeon).", "drawing of a cluster's random starts, 14 runs (109 to 114 atoms): 2 to 5 s each on 4 vCPUs (AMD EPYC, Intel Xeon).", "PBEsol relaxation of a clean slab, 2 runs (108 atoms): 99 to 206 s each on 16 vCPUs (Intel Xeon).", "PBEsol points that relax a cluster, with the search for lower states, in the DFT code (109 atoms): 42 s on one H100.", "rev-vdW-DF2 relaxation of a clean slab, 2 runs (108 atoms): 133 to 231 s each on 16 vCPUs (Intel Xeon).", "rev-vdW-DF2 points that relax a cluster, with the search for lower states, in the DFT code (109 atoms): 39 s on one H100.", "r²SCAN+rVV10 single point of a clean slab, with the search for lower states, in the DFT code (108 atoms): 522 s on 16 vCPUs (AMD EPYC 9755).", "r²SCAN+rVV10 states of a free atom in the DFT code (1 atoms): 43 s on 8 vCPUs (AMD EPYC).", "r²SCAN+rVV10 relaxation of a bulk metal in the DFT code (1 atoms): 11 s on 8 vCPUs (AMD EPYC).", "r²SCAN+rVV10 single point of a clean slab, for its band edges, in the DFT code (108 atoms): 24 s on 32 vCPUs (Intel Xeon).", "PBEsol single point of a clean slab, with the search for lower states, in the DFT code (108 atoms): 89 s on 16 vCPUs (AMD EPYC).", "PBEsol states of a free atom in the DFT code (1 atoms): 14 s on 8 vCPUs (AMD EPYC).", "PBEsol relaxation of a bulk metal in the DFT code (1 atoms): 8 s on 8 vCPUs (AMD EPYC).", "rev-vdW-DF2 single point of a clean slab, with the search for lower states, in the DFT code (108 atoms): 103 s on 16 vCPUs (AMD EPYC).", "rev-vdW-DF2 states of a free atom in the DFT code (1 atoms): 27 s on 8 vCPUs (AMD EPYC).", "rev-vdW-DF2 relaxation of a bulk metal in the DFT code (1 atoms): 9 s on 8 vCPUs (AMD EPYC).", "HSE06+D3(BJ) single point of a clean slab, with the search for lower states, in the DFT code (108 atoms): 2,387 s on 32 vCPUs (AMD EPYC 9755).", "HSE06+D3(BJ) states of a free atom in the DFT code (1 atoms): 36 s on 8 vCPUs (AMD EPYC).", "HSE06+D3(BJ) single point of a clean slab, for its band edges, in the DFT code (108 atoms): 110 s on 32 vCPUs (Intel Xeon)."]}